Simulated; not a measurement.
{"title": "Diffusion of Cr through hexagonal MoC, as an interstitial", "series": ["Cr in conducting carbides, between the sites", "Guests in hexagonal MoC, between the sites"], "method": "Plane-wave PAW DFT in our DFT code, in a neutral periodic cell of the ideal crystal, of fixed size, at 0 K, with no zero-point energy or spin–orbit coupling. The learned potential PET-OMat-S 1.0 proposed starting structures, and gives none of the values. r²SCAN relaxed them with quicker settings: a 2×2×2 k-mesh, a smearing of 0.2 eV, coarser grids, larger cores for a host's late metals, and plane waves that fade out around 390 eV. r²SCAN's energies are single points at those structures, on a 6×6×6 mesh (interpolated from a coarser one) with that cutoff at 510 eV and a search for lower electronic and magnetic states, and are extrapolated from a smearing of 0.1 eV to none. PBEsol, RPBE and optB86b-vdW gave single points on the coarse mesh, with spin only where r²SCAN has moments and with those structures stretched to each one's own lattice, and take r²SCAN's correction for the mesh.", "search": "The potential found 15 forms and tried 61 paths between them. r²SCAN then made 20 relaxations, screened the saddles that could matter by single points, and made 13 climbing-image elastic bands, from bent starts. No saddle's vibrations were calculated. The search lets the guest push out a host atom that stays near, but adds no other defect to the ideal crystal. This is diffusion through the perfect lattice, while in a real film grain boundaries are often much faster.", "definitions": "The migration barrier is the highest saddle of the lowest path found on which the guest can travel without end, over the defect's lowest form. The highest saddle over the guest's own element is the solution energy plus the barrier. The guest comes from body-centred cubic Cr, begun antiferromagnetic, whose atoms' moments, in μB, are 2.5 in r²SCAN, 0.0 in PBEsol, 1.4 in RPBE and 0.8 in optB86b-vdW. The host's formation energy takes its carbon from diamond. A relaxation volume is by how much the defect would swell the crystal at a fixed shape (which the bulk modulus also assumes), and directions are on the conventional cell's three axes.", "known_errors": "Interstitials' barriers in compounds haven't been checked against measurements. In tests, a final mesh 1.6 times as dense moved 9 barriers by 0.01 eV on average (0.4% of their size, and 0.03 eV at most), and 21 vacancies' formation energies by 0.03 eV on average (1.4% of their size, and 0.13 eV at most). Cells of twice the size moved 14 barriers by 0.09 eV on average (3.0% of their size, and 0.39 eV at most), and 12 vacancies' formation energies by 0.07 eV on average (2.3% of their size, and 0.29 eV at most). VASP in our DFT code's place moved 7 barriers by 0.01 eV on average (0.3% of their size, and 0.02 eV at most), and 4 vacancies' formation energies by 0.01 eV on average (0.3% of their size, and 0.02 eV at most). The search can miss a lower path or form. Of 53 routes that a test searched again, twice as hard and with other potentials, 4 ended with a saddle or a resting form over 0.1 eV lower, and 2 with one that much higher, by up to 23% of the barrier. ", "host": {"name": "hexagonal MoC", "structure": "WC type", "space_group": "P-6m2 (187)", "r²SCAN lattice constants, Å": [2.912, 2.912, 2.817], "r²SCAN bulk modulus, GPa": 365, "supercell": "128 sites, at least 11.27 Å from their images", "formation energy, eV per atom": {"r²SCAN": -0.21, "PBEsol": -0.22, "RPBE": -0.18, "optB86b-vdW": -0.22}, "r²SCAN mean Bader charges, e": {"Mo": 1.34, "C": -1.34}, "r²SCAN chemical potentials, in eV from the pure elements'": {"Mo-rich": {"Mo": 0.0, "C": -0.43}, "C-rich": {"Mo": -0.43, "C": 0.0}}}, "values": {"migration barrier, eV": {"r²SCAN": 1.65, "PBEsol": 1.66, "RPBE": 1.53, "optB86b-vdW": 1.6}, "solution energy, eV": {"r²SCAN": 6.76, "PBEsol": 6.28, "RPBE": 6.32, "optB86b-vdW": 6.33}, "highest saddle over the guest's own element, eV": {"r²SCAN": 8.41, "PBEsol": 7.94, "RPBE": 7.85, "optB86b-vdW": 7.93}, "directions": "That barrier is for travel within the (0 0 1) plane or any equivalent.", "migration barrier in all three dimensions (an upper bound), eV": {"r²SCAN": 2.85, "PBEsol": 3.23, "RPBE": 2.86, "optB86b-vdW": 2.95}, "agreement": "r²SCAN, PBEsol, RPBE and optB86b-vdW put the migration barrier from 1.53 to 1.66 eV, a spread of 8% of r²SCAN's value."}, "rates": {"about": "Each is log₁₀ of a rate in s⁻¹, as ν exp(−E/kT) with that functional's energy. ν is 7.6 THz, the frequency in a sine-shaped well of the limiting hop's r²SCAN height, length and mass. That leaves out the entropy and the number of equivalent hops, which can add two or more decades, and an error of 0.1 eV is 0.75 decades at 400 °C.", "one interstitial's passages over the highest saddle": {"100 °C": {"r²SCAN": -9.3, "PBEsol": -9.5, "RPBE": -7.8, "optB86b-vdW": -8.7}, "400 °C": {"r²SCAN": 0.6, "PBEsol": 0.5, "RPBE": 1.4, "optB86b-vdW": 0.9}, "800 °C": {"r²SCAN": 5.2, "PBEsol": 5.1, "RPBE": 5.7, "optB86b-vdW": 5.4}}}, "the lowest form, in r²SCAN": {"form": "The guest lies off the sites, 0.93 Å from the nearest. Empty or shared site: C (0.9 Å from the guest). An atom of C (2.2 Å from the guest) lies off the sites, 1.58 Å from an atom of C.", "guest's nearest atoms' distances, Å": {"C": [2.14, 2.15, 2.18], "Mo": [2.25, 2.25, 2.25, 2.25]}, "guest's Bader charge, e": 0.4, "guest's Bader volume, Å³": 9.2, "guest's moment, μB": 0.0, "relaxation volume, Å³": 13.2, "atoms around the guest (x y z from it, Å)": "C 1.43 1.59 0.00; C -1.48 1.56 0.00; C 1.45 -1.62 0.00; Mo -1.65 -0.09 1.53; Mo -1.65 -0.09 -1.53; Mo 1.60 -0.04 1.59; Mo 1.60 -0.04 -1.59; Mo -0.03 2.43 1.41; Mo -0.03 2.43 -1.41; Mo -0.06 -2.56 1.44; Mo -0.06 -2.56 -1.44; C -0.05 -0.93 2.85; C -0.05 -0.93 -2.85; C 2.90 -0.98 0.00; C -3.00 -0.93 0.00"}, "the highest saddle, in r²SCAN": {"on a hop in which": "the guest moves 1.64 Å", "guest's nearest atoms' distances, Å": {"C": [2.0, 2.32], "Mo": [2.15, 2.22, 2.31, 2.43, 2.55]}, "guest's Bader charge, e": 0.49, "guest's Bader volume, Å³": 9.1, "guest's moment, μB": 0.0, "relaxation volume, Å³": 14.2, "atoms around the guest (x y z from it, Å)": "C 1.63 -1.08 0.41; Mo -1.68 0.77 -1.10; Mo 1.80 0.71 -1.09; Mo 0.11 -2.06 -1.05; C 0.08 -0.19 -2.31; Mo -1.42 0.64 1.86; Mo 1.60 0.64 1.88; Mo 0.08 -1.92 1.86; C -1.38 2.32 0.43; C 1.59 2.30 0.43; C -2.87 -0.21 0.43; C 3.05 -0.29 0.43; C -1.34 -2.76 0.42; C 1.61 -2.71 0.42; C 0.09 -0.21 3.22; Mo 0.10 3.11 -0.98"}, "path": {"about": "Energies here are r²SCAN's with the quicker settings, over form A, which is the lowest with the final ones. These hops can be repeated without end, and each round advances the guest by 2.91 Å along [1 1 0] on average.", "forms": {"A": {"energy, eV": 0.0, "form": "The guest lies off the sites, 0.93 Å from the nearest. Empty or shared site: C (0.9 Å from the guest). An atom of C (2.2 Å from the guest) lies off the sites, 1.58 Å from an atom of C."}, "B": {"energy, eV": 0.22, "form": "The guest lies off the sites, 1.68 Å from the nearest."}}, "hops": [{"from": "A", "to": "B", "in which": "an atom of C moves 1.55 Å", "top, eV": 0.64}, {"from": "B", "to": "A", "in which": "an atom of C moves 1.55 Å", "top, eV": 0.64}, {"from": "A", "to": "A", "in which": "the guest moves 1.64 Å", "top, eV": 1.65}]}, "run_times": ["r²SCAN relaxation of the perfect supercell, in our DFT code (128 atoms): 54 s on 16 vCPUs (AMD EPYC).", "r²SCAN single points at the full cutoff, on the fine mesh with a search for lower electronic states, and on the coarse mesh, in our DFT code (128 atoms): 853 s on 16 vCPUs (AMD EPYC).", "single points in PBEsol, RPBE, optB86b-vdW, in our DFT code (128 atoms): 249 s on 8 vCPUs (AMD EPYC).", "relaxations of a reference crystal or molecule in each functional, in our DFT code, 8 runs (1 to 8 atoms): 5 to 45 s each on 8 vCPUs (AMD EPYC).", "a search for forms and paths with the learned potential PET-OMat-S 1.0, which only proposes structures (129 atoms): 1,617 s on 8 vCPUs (AMD EPYC).", "a stretch of the search for the lowest path, which is many r²SCAN relaxations and elastic bands, in our DFT code (129 atoms): 841 s on one H100.", "r²SCAN single points at the full cutoff, on the fine mesh with a search for lower electronic states, and on the coarse mesh, in our DFT code, 4 runs (129 atoms): 34 to 48 s each on one H100.", "single points in PBEsol, RPBE, optB86b-vdW, in our DFT code (129 atoms): 46 s on one H100."]}